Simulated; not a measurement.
{"subject": "Diffusion of the Cu interstitial along the coincidence interface of Al-terminated θ-CuAl2(001) with two sheets of graphene", "series": ["Interstitials diffusing along the coincidence interface of Al-terminated θ-CuAl2(001) with two sheets of graphene, in which the moving element changes", "Diffusion of the Cu interstitial along interfaces of CuAl2 (θ phase), in which the liner or cap changes"], "method": "Plane-wave PAW r²SCAN+rVV10, at a cutoff of 450 eV, with no spin–orbit coupling, zero-point energy, tunnelling or entropy. The periodic cell has 170 sites and one defect, 8.5 Å from its images. Its size is fixed, as are the atoms at its second interface, 13.3 Å away through the CuAl2 and 6.4 Å on the other side. The sheets were kept from sliding as a whole. The perfect crystal's cell has 96 sites, and meshes that are about as dense. A learned potential proposed the defect's forms and the hops between them, some of several atoms at once, from 4.5 Å into the CuAl2, where heights are negative, to 1.0 Å beyond the interface. An optimiser of ours then relaxed on r²SCAN+rVV10's forces the forms that might be lowest, and the forms and saddles of the lowest routes, aiming at 0.03 eV/Å, on 5 k-points and with a Gaussian smearing of 0.25 eV. Those runs had no spin. Hops in which atoms pass from site to site in a ring round the cell, or that take an antisite about half its width from the rest of the defect, were left out. Each relaxed hop was traced from end to end, in steps that move no atom by more than about 1 Å, so a short one may have no points but its ends and its top. No frequencies were calculated. Each energy is a single point on 27 k-points, with a search for lower electronic states, extrapolated from a smearing of 0.15 eV. There the program solves a few k-points and interpolates to the rest, and the search's trials take a coarser mesh. The other methods are such single points on r²SCAN+rVV10's deciding structures, on 27 k-points, scaled to their own volume of CuAl2: rev-vdW-DF2 (390 eV, lengths × 1.0121) and RPBE+D4 (390 eV, lengths × 0.9952). Lengths, charges and moments are r²SCAN+rVV10's. A route is a chain of hops that carries the defect on without end, at least partly along the named direction, and its migration barrier is its highest point over that defect's lowest form. Forms with Cu on the other element's site, beside an extra atom of that, were sought too, and a barrier counts from one if it's lowest. Hops to them weren't sought systematically, though any that turned up count, and that atom wasn't followed away. The clean interface has the crystal's composition, and a strongly bound defect may mean that a real one doesn't. Each migration barrier counts from the lowest state in its own cell, so where the interface binds the mover it can have a higher one than the crystal and still carry more.", "known_errors": "In random cases without a gap, a second search, twice as hard and on another potential, changed the easiest direction's value by 0.03 eV on average (2% of the mean value), and by over 0.1 eV in 4 of 32, and the other direction's by 0.02 eV on average (1% of the mean value), and by over 0.1 eV in 3 of 32. In tests, mostly of metals' grain boundaries, a new search in a cell of about twice the area changed the easiest direction's value by 0.15 eV on average (8% of the mean value), and by over 0.1 eV in 7 of 12, and the other direction's by 0.13 eV on average (6% of the mean value), and by over 0.1 eV in 3 of 11. One ordered boundary or interface at 0 K isn't a real one, which is more disordered and has many routes.", "lab_check": "This sort missed its lab check, of activation energies along wires' interfaces. Differences between liners or caps were off by 0.39 eV, or 128% of their measured size. Real liners and caps are often amorphous, and ours are crystals.", "clean_interface": {"method": "r²SCAN+rVV10", "surface_cells_of_wire_and_partner": [3, 20], "angle_between_their_shortest_lattice_vectors_deg": 15.0, "wire_strain_percent": 0, "partner_principal_strains_percent": [3.5, -0.4], "wire_thickness_A": 13.3, "partner_thickness_A": 6.5, "wire_atoms_in_a_full_layer": 18, "wire_atoms_added_at_the_interface": 0, "wires_outer_layers": [{"atoms": 12, "spacing_from_the_partners_first_layer_A": 3.49}, {"atoms": 6, "spacing_from_the_partners_first_layer_A": 4.45}], "pairs_across_the_interface": {"Al-C": {"shortest_A": 3.5}, "Cu-C": {"shortest_A": 4.48}}, "work_of_separation_J_m2": 0.35, "work_of_parting_one_layer_within_the_wire_J_m2": 2.4, "found_by": "learned potentials' searches over translations and the number of the wire's formula units, with the lowest forms relaxed in r²SCAN+rVV10. The orientation and termination were chosen, and the interface was kept sharp."}, "doubts": ["Some of these results are doubtful; see the notes after them."], "in_the_perfect_crystal": [{"defect": "the Cu interstitial", "searched": {"PET-MAD": {"starts": 88, "forms": 2, "paths": 51}, "r²SCAN+rVV10": {"forms": 2, "paths": 1}}, "forms": [{"form": "A", "atoms_between_sites": ["Cu"], "Cu_atom_farthest_off_a_site": {"neighbours_A": {"Al": [2.24, 2.26, 2.26, 2.49, 2.49], "Cu": [2.55, 2.55, 2.55, 2.55]}, "next_atom_beyond_those_A": 3.54, "Voronoi_volume_A3": 11.8, "from_the_nearest_Cu_site_A": 2.58}, "host_atoms_well_off_their_sites": 1, "over_the_lowest_form_eV": {"r²SCAN+rVV10": 0.0}}, {"form": "B", "atoms_between_sites": ["Al", "Al", "Cu", "Cu"], "Cu_atom_farthest_off_a_site": {"neighbours_A": {"Al": [2.26, 2.26, 2.28, 2.5, 2.58], "Cu": [2.48, 2.49, 2.53, 2.64]}, "next_atom_beyond_those_A": 3.75, "Voronoi_volume_A3": 12.1, "from_the_nearest_Cu_site_A": 2.43}, "host_atoms_well_off_their_sites": 2, "over_the_lowest_form_eV": {"r²SCAN+rVV10": 1.73}}], "main_hops": [{"hop": 1, "between_forms": ["A", "A"], "atoms_that_move_A": [["Cu", 2.96]], "Cu_at_the_top": {"neighbours_A": {"Al": [2.21, 2.25, 2.32, 2.36, 2.77, 2.87], "Cu": [2.52, 2.75]}, "next_atom_beyond_those_A": 3.24, "Voronoi_volume_A3": 13.1}, "top_over_its_two_ends_eV": {"r²SCAN+rVV10": [0.76, 0.76]}, "top_over_the_lowest_form_eV": {"r²SCAN+rVV10": 0.76}}], "lowest_route_in_any_direction": {"hops_in_a_repeat": 2, "repeat_A": 4.79, "highest_hop": 1, "migration_barrier_eV": {"r²SCAN+rVV10": 0.76, "rev-vdW-DF2": 0.59, "RPBE+D4": 0.68}}}], "at_the_interface": [{"defect": "the Cu interstitial", "searched": {"PET-MAD": {"starts": 312, "forms": 74, "paths": 623}, "r²SCAN+rVV10": {"forms": 12, "paths": 4, "further_tops_looked_at": 50}}, "forms": [{"form": "A", "atoms_between_sites": ["Cu"], "Cu_atom_farthest_off_a_site": {"height_A": -0.45, "neighbours_A": {"C": [2.24, 2.32], "Cu": [2.34]}, "next_atom_beyond_those_A": 2.62, "Voronoi_volume_A3": 15.3, "from_the_nearest_Cu_site_A": 2.24}, "host_atoms_well_off_their_sites": 1, "over_the_lowest_form_eV": {"r²SCAN+rVV10": 0.0}}, {"form": "B", "atoms_between_sites": ["Al", "Al", "Cu"], "Cu_atom_farthest_off_a_site": {"height_A": -1.16, "neighbours_A": {"Al": [2.31, 2.32, 2.33, 2.74], "Cu": [2.56, 2.56]}, "next_atom_beyond_those_A": 2.95, "Voronoi_volume_A3": 16.4, "from_the_nearest_Cu_site_A": 2.68}, "host_atoms_well_off_their_sites": 1, "over_the_lowest_form_eV": {"r²SCAN+rVV10": 0.13}}, {"form": "C", "atoms_between_sites": ["Al", "Al", "Cu"], "Cu_atom_farthest_off_a_site": {"height_A": -1.22, "neighbours_A": {"Al": [2.31, 2.31, 2.31, 2.67], "Cu": [2.54, 2.55]}, "next_atom_beyond_those_A": 3.12, "Voronoi_volume_A3": 16.2, "from_the_nearest_Cu_site_A": 2.64}, "host_atoms_well_off_their_sites": 1, "over_the_lowest_form_eV": {"r²SCAN+rVV10": 0.16}}, {"form": "D", "atoms_between_sites": ["Al", "Al", "Al", "Al", "Cu"], "Cu_atom_farthest_off_a_site": {"height_A": -1.51, "neighbours_A": {"Cu": [2.47, 2.51], "Al": [2.47, 2.48, 2.49, 2.52, 2.58]}, "next_atom_beyond_those_A": 3.36, "Voronoi_volume_A3": 16.5, "from_the_nearest_Cu_site_A": 2.4}, "host_atoms_well_off_their_sites": 4, "over_the_lowest_form_eV": {"r²SCAN+rVV10": 0.24}}, {"form": "E", "atoms_between_sites": ["Al", "Al", "Al", "Al", "Cu"], "Cu_atom_farthest_off_a_site": {"height_A": -1.52, "neighbours_A": {"Cu": [2.48, 2.49], "Al": [2.49, 2.5, 2.5, 2.5, 2.57]}, "next_atom_beyond_those_A": 3.4, "Voronoi_volume_A3": 16.5, "from_the_nearest_Cu_site_A": 2.43}, "host_atoms_well_off_their_sites": 4, "over_the_lowest_form_eV": {"r²SCAN+rVV10": 0.26}}, {"form": "F", "atoms_between_sites": ["Al", "Al", "Al", "Al", "Cu"], "Cu_atom_farthest_off_a_site": {"height_A": -1.53, "neighbours_A": {"Cu": [2.47, 2.49], "Al": [2.49, 2.5, 2.5, 2.51, 2.56]}, "next_atom_beyond_those_A": 3.57, "Voronoi_volume_A3": 16.5, "from_the_nearest_Cu_site_A": 2.39}, "host_atoms_well_off_their_sites": 4, "over_the_lowest_form_eV": {"r²SCAN+rVV10": 0.28}}, {"form": "G", "atoms_between_sites": ["Cu"], "Cu_atom_farthest_off_a_site": {"height_A": -0.25, "neighbours_A": {"C": [2.15, 2.21, 2.69], "Al": [2.37, 2.38, 2.5]}, "next_atom_beyond_those_A": 2.79, "Voronoi_volume_A3": 16.2, "from_the_nearest_Cu_site_A": 3.4}, "host_atoms_well_off_their_sites": 1, "over_the_lowest_form_eV": {"r²SCAN+rVV10": 0.3}}, {"form": "H", "atoms_between_sites": ["Cu"], "Cu_atom_farthest_off_a_site": {"height_A": -0.22, "neighbours_A": {"C": [2.08, 2.47, 2.49, 2.59], "Al": [2.38, 2.38, 2.48]}, "next_atom_beyond_those_A": 3.12, "Voronoi_volume_A3": 16.2, "from_the_nearest_Cu_site_A": 3.46}, "host_atoms_well_off_their_sites": 1, "over_the_lowest_form_eV": {"r²SCAN+rVV10": 0.32}}], "main_hops": [{"hop": 1, "between_forms": ["C", "G"], "atoms_that_move_A": [["Cu", 1.09]], "Cu_at_the_top": {"height_A": -0.25, "neighbours_A": {"C": [2.15, 2.21, 2.69], "Al": [2.37, 2.38, 2.5]}, "next_atom_beyond_those_A": 2.79, "Voronoi_volume_A3": 16.2}, "top": "Its higher end, as no barrier was found between the two.", "top_over_its_two_ends_eV": {"r²SCAN+rVV10": [0.14, 0.0]}, "top_over_the_lowest_form_eV": {"r²SCAN+rVV10": 0.31}}, {"hop": 2, "between_forms": ["A", "G"], "atoms_that_move_A": [["Cu", 2.42]], "Cu_at_the_top": {"height_A": -0.45, "neighbours_A": {"C": [2.24, 2.37], "Al": [2.35, 2.41], "Cu": [2.49]}, "next_atom_beyond_those_A": 2.83, "Voronoi_volume_A3": 16.3}, "top_over_its_two_ends_eV": {"r²SCAN+rVV10": [0.41, 0.1]}, "top_over_the_lowest_form_eV": {"r²SCAN+rVV10": 0.41}}, {"hop": 3, "between_forms": ["A", "C"], "atoms_that_move_A": [["Cu", 2.36]], "Cu_at_the_top": {"height_A": -0.43, "neighbours_A": {"C": [2.28, 2.3], "Al": [2.33, 2.41], "Cu": [2.52]}, "next_atom_beyond_those_A": 2.82, "Voronoi_volume_A3": 16.1}, "top_over_its_two_ends_eV": {"r²SCAN+rVV10": [0.42, 0.25]}, "top_over_the_lowest_form_eV": {"r²SCAN+rVV10": 0.42}}], "lowest_route_along_[010]": {"hops_in_a_repeat": 6, "repeat_A": {"[010]": 5.99, "[-100]": 5.99}, "highest_hop": 3, "migration_barrier_eV": {"r²SCAN+rVV10": 0.42, "rev-vdW-DF2": 0.4, "RPBE+D4": 0.45}}, "lowest_route_along_[-100]": {"hops_in_a_repeat": 6, "repeat_A": {"[010]": 5.99, "[-100]": 5.99}, "highest_hop": 3, "migration_barrier_eV": {"r²SCAN+rVV10": 0.42, "rev-vdW-DF2": 0.4, "RPBE+D4": 0.45}}}], "result": {"in the perfect crystal": {"migration_barrier_eV": {"r²SCAN+rVV10": 0.76, "rev-vdW-DF2": 0.59, "RPBE+D4": 0.68}}, "along [010]": {"migration_barrier_eV": {"r²SCAN+rVV10": 0.42, "rev-vdW-DF2": 0.4, "RPBE+D4": 0.45}}, "along [-100]": {"migration_barrier_eV": {"r²SCAN+rVV10": 0.42, "rev-vdW-DF2": 0.4, "RPBE+D4": 0.45}}, "segregation_energy_eV_negative_if_bound": {"r²SCAN+rVV10": -0.62, "rev-vdW-DF2": -0.46, "RPBE+D4": -0.67}, "easiest_top_over_the_lowest_state_in_the_perfect_crystal_eV": {"r²SCAN+rVV10": -0.2, "rev-vdW-DF2": -0.06, "RPBE+D4": -0.23}, "easiest_direction_less_the_perfect_crystal_eV": {"r²SCAN+rVV10": -0.34, "rev-vdW-DF2": -0.19, "RPBE+D4": -0.23}, "agreement": "The methods agree on the sign. In r²SCAN+rVV10, rev-vdW-DF2 and RPBE+D4 the migration barrier is lower along the interface. They span 0.15 eV, or 44% of the largest.", "with_the_segregation_energy_counted": {"about": "That difference plus the segregation energy is the change in the activation energy of the flux that this defect carries, while it's dilute and in equilibrium with the perfect crystal. A strongly bound one soon fills its sites, and then gains less. Another defect may carry more.", "easiest_direction_less_the_perfect_crystal_eV": {"r²SCAN+rVV10": -0.96, "rev-vdW-DF2": -0.65, "RPBE+D4": -0.9}, "agreement": "The methods agree on the sign. In r²SCAN+rVV10, rev-vdW-DF2 and RPBE+D4 that flux has a lower activation energy along the interface. They span 0.31 eV, or 32% of the largest."}, "log10_rates": {"about": "The common logarithm of (kT/h) exp(−E/kT), per second, with that migration barrier as E. The prefactor is assumed, and entropies and correlation are left out, so it may be off by a few powers of ten. It's for a defect that is already there.", "at_100_C": {"easiest direction": {"r²SCAN+rVV10": 7.2, "rev-vdW-DF2": 7.5, "RPBE+D4": 6.8, "spread": 0.7}, "perfect crystal": {"r²SCAN+rVV10": 2.6, "rev-vdW-DF2": 4.9, "RPBE+D4": 3.7, "spread": 2.3}}, "at_400_C": {"easiest direction": {"r²SCAN+rVV10": 10.0, "rev-vdW-DF2": 10.2, "RPBE+D4": 9.8, "spread": 0.4}, "perfect crystal": {"r²SCAN+rVV10": 7.5, "rev-vdW-DF2": 8.7, "RPBE+D4": 8.1, "spread": 1.2}}}}, "structures": {"of": "the Cu interstitial, at the interface, relaxed in r²SCAN+rVV10", "cell_A": [[5.9905, 5.9905, 0.0], [-11.981, 5.9905, 0.0], [-0.4196, -0.4196, 19.7198]], "interface_at_z_A": 9.86, "symbols": "Al Al Al Al Al Al Al Al Al Al Al Al C C C C C C C C C C C C C C C C C C C C C C C C C C C C C C C C C C C C C C C C Cu Cu Cu Cu Cu Cu Al Al Al Al Al Al Al Al Al Al Al Al Al Al Al Al Al Al Al Al Al Al Al Al Al Al Al Al Al Al Al Al Al Al Al Al Al Al Al Al Al Al Al Al Al Al Al C C C C C C C C C C C C C C C C C C C C C C C C C C C C C C C C C C C C C C C C Al Cu Cu Cu Cu Cu Cu Cu Cu Cu Cu Cu Cu Cu Cu Cu Cu Cu Cu Cu Cu Cu Cu Cu Cu Cu", "lowest_form_A": [[-6.03, 8.82, 18.49], [-7.94, 4.73, 18.48], [-3.03, 7.73, 18.48], [-10.98, 5.79, 18.49], [-0.11, 2.76, 18.49], [3.98, 4.66, 18.49], [-9.06, 7.68, 18.49], [1.02, 5.77, 18.49], [-6.03, 2.82, 18.48], [-1.94, 4.73, 18.49], [-3.09, 1.7, 18.49], [-4.93, 5.83, 18.48], [-3.65, 8.9, 14.98], [-4.06, 10.3, 15.0], [-5.46, 10.7, 14.94], [-11.84, 6.1, 14.95], [2.34, 5.91, 14.92], [1.93, 7.3, 14.92], [0.55, 7.71, 14.94], [-5.86, 3.11, 14.93], [-7.25, 3.51, 14.92], [-7.66, 4.9, 14.93], [-9.04, 5.32, 14.94], [-9.45, 6.7, 14.92], [-10.84, 7.1, 14.92], [0.73, 2.5, 14.94], [-1.26, 0.52, 15.0], [-1.66, 1.92, 14.94], [-3.06, 2.31, 14.94], [-3.46, 3.71, 14.98], [-4.86, 4.11, 14.96], [-5.25, 5.51, 14.93], [-6.65, 5.9, 14.96], [-7.05, 7.3, 14.98], [-8.45, 7.71, 14.94], [-8.84, 9.1, 14.94], [-0.66, 2.91, 14.92], [-1.06, 4.31, 14.92], [-2.45, 4.72, 14.94], [-2.86, 6.1, 14.93], [-4.25, 6.51, 14.92], [-4.66, 7.9, 14.93], [-6.04, 8.31, 14.94], [-6.45, 9.7, 14.92], [-7.85, 10.1, 14.92], [3.72, 5.5, 14.94], [1.74, 3.51, 15.0], [1.33, 4.91, 14.95], [-0.06, 5.3, 14.94], [-0.46, 6.7, 15.0], [-1.86, 7.11, 14.98], [-2.26, 8.5, 14.94], [-6.97, 6.8, 17.23], [-3.97, 9.79, 17.23], [-1.1, 0.68, 17.24], [1.9, 3.67, 17.24], [-0.97, 6.79, 17.23], [-3.96, 3.79, 17.23], [-8.63, 6.23, 1.1], [-4.53, 8.13, 1.1], [-5.63, 5.13, 1.09], [-7.54, 9.21, 1.1], [3.33, 6.2, 1.11], [1.44, 2.11, 1.11], [-5.64, 11.1, 1.11], [-1.54, 3.22, 1.1], [-2.64, 6.23, 1.1], [1.46, 8.12, 1.1], [0.34, 5.12, 1.11], [-1.53, 9.23, 1.11], [-5.62, 9.2, 3.47], [-7.55, 5.14, 3.47], [-2.62, 8.14, 3.47], [-10.55, 6.2, 3.47], [0.37, 3.2, 3.49], [4.42, 5.13, 3.49], [-8.62, 8.13, 3.48], [1.44, 6.2, 3.48], [-5.62, 3.22, 3.47], [-1.55, 5.14, 3.47], [-2.63, 2.14, 3.47], [-4.55, 6.21, 3.46], [-8.64, 6.22, 5.84], [-4.53, 8.11, 5.83], [-5.64, 5.12, 5.83], [-7.53, 9.22, 5.85], [3.34, 6.21, 5.86], [1.46, 2.13, 5.86], [-5.62, 11.1, 5.84], [-1.55, 3.24, 5.84], [-2.65, 6.22, 5.83], [-4.53, 2.13, 5.84], [0.35, 5.12, 5.86], [-1.53, 9.22, 5.84], [-5.63, 9.2, 8.1], [-7.5, 5.09, 8.09], [-4.52, 6.24, 8.09], [-10.49, 6.22, 8.14], [0.32, 3.28, 8.14], [4.5, 5.06, 8.13], [-8.66, 8.07, 8.09], [1.48, 6.27, 8.1], [-5.66, 3.26, 8.09], [-1.54, 5.12, 8.1], [-2.68, 2.13, 8.14], [-3.57, 8.97, 11.65], [-8.56, 3.98, 11.65], [-5.37, 10.76, 11.64], [-10.36, 5.78, 11.63], [2.41, 5.98, 11.64], [-2.58, 0.99, 11.63], [0.62, 7.78, 11.64], [-4.37, 2.79, 11.64], [-7.17, 3.58, 11.66], [-6.17, 4.58, 11.66], [-8.96, 5.38, 11.64], [-7.96, 6.38, 11.64], [-10.75, 7.17, 11.62], [-9.76, 8.18, 11.64], [-1.18, 0.58, 11.58], [-0.17, 1.59, 11.57], [-2.98, 2.38, 11.64], [-1.98, 3.39, 11.64], [-4.78, 4.18, 11.65], [-3.77, 5.18, 11.64], [-6.57, 5.98, 11.65], [-5.57, 6.98, 11.64], [-8.36, 7.77, 11.64], [-7.36, 8.77, 11.64], [-0.58, 2.99, 11.62], [0.42, 3.99, 11.64], [-2.38, 4.78, 11.64], [-1.38, 5.78, 11.64], [-4.18, 6.58, 11.65], [-3.17, 7.58, 11.65], [-5.97, 8.37, 11.64], [-4.97, 9.37, 11.64], [-7.77, 10.16, 11.64], [-6.76, 11.16, 11.63], [1.82, 3.58, 11.64], [2.82, 4.58, 11.63], [0.02, 5.38, 11.64], [1.02, 6.38, 11.64], [-1.78, 7.18, 11.65], [-0.78, 8.18, 11.65], [-2.68, 8.08, 8.08], [-4.0, 9.76, 19.61], [-6.99, 6.76, 19.61], [1.95, 3.73, 19.62], [-1.04, 0.73, 19.62], [-4.0, 3.77, 19.61], [-1.0, 6.76, 19.61], [-6.58, 7.18, 2.29], [-3.59, 10.17, 2.29], [-0.61, 1.17, 2.29], [2.39, 4.16, 2.3], [-0.59, 7.17, 2.29], [-3.58, 4.18, 2.28], [-3.58, 10.16, 4.68], [-6.58, 7.17, 4.68], [2.4, 4.17, 4.7], [-0.6, 1.17, 4.68], [-3.59, 4.18, 4.68], [-0.59, 7.17, 4.68], [-6.59, 7.17, 7.12], [-3.58, 10.16, 7.13], [-0.59, 1.18, 7.07], [2.4, 4.18, 7.17], [-0.6, 7.18, 7.13], [-3.59, 4.18, 7.12], [-0.6, 1.17, 9.41]], "top_of_the_easiest_route_A": [[-6.03, 8.82, 18.49], [-7.94, 4.73, 18.48], [-3.03, 7.73, 18.48], [-10.98, 5.79, 18.49], [-0.11, 2.76, 18.49], [3.98, 4.66, 18.49], [-9.06, 7.68, 18.49], [1.02, 5.77, 18.49], [-6.03, 2.82, 18.48], [-1.94, 4.73, 18.49], [-3.09, 1.7, 18.49], [-4.93, 5.83, 18.48], [-3.65, 8.9, 14.98], [-4.06, 10.3, 15.0], [-5.46, 10.7, 14.94], [-11.84, 6.1, 14.95], [2.34, 5.91, 14.92], [1.93, 7.3, 14.92], [0.55, 7.71, 14.94], [-5.86, 3.11, 14.93], [-7.25, 3.51, 14.92], [-7.66, 4.9, 14.93], [-9.04, 5.32, 14.94], [-9.45, 6.7, 14.92], [-10.84, 7.1, 14.92], [0.73, 2.5, 14.94], [-1.26, 0.52, 15.0], [-1.66, 1.92, 14.94], [-3.06, 2.31, 14.94], [-3.46, 3.71, 14.98], [-4.86, 4.11, 14.96], [-5.25, 5.51, 14.93], [-6.65, 5.9, 14.96], [-7.05, 7.3, 14.98], [-8.45, 7.71, 14.94], [-8.84, 9.1, 14.94], [-0.66, 2.91, 14.92], [-1.06, 4.31, 14.92], [-2.45, 4.72, 14.94], [-2.86, 6.1, 14.93], [-4.25, 6.51, 14.92], [-4.66, 7.9, 14.93], [-6.04, 8.31, 14.94], [-6.45, 9.7, 14.92], [-7.85, 10.1, 14.92], [3.72, 5.5, 14.94], [1.74, 3.51, 15.0], [1.33, 4.91, 14.95], [-0.06, 5.3, 14.94], [-0.46, 6.7, 15.0], [-1.86, 7.11, 14.98], [-2.26, 8.5, 14.94], [-6.97, 6.8, 17.23], [-3.97, 9.79, 17.23], [-1.1, 0.68, 17.24], [1.9, 3.67, 17.24], [-0.97, 6.79, 17.23], [-3.96, 3.79, 17.23], [-8.63, 6.22, 1.1], [-4.54, 8.12, 1.09], [-5.63, 5.13, 1.09], [-7.54, 9.2, 1.1], [3.34, 6.2, 1.12], [1.44, 2.11, 1.11], [-5.64, 11.1, 1.11], [-1.54, 3.2, 1.1], [-2.64, 6.22, 1.1], [1.47, 8.11, 1.09], [0.35, 5.11, 1.11], [-1.53, 9.22, 1.1], [-5.63, 9.18, 3.47], [-7.54, 5.12, 3.46], [-2.63, 8.1, 3.43], [-10.54, 6.19, 3.47], [0.38, 3.19, 3.5], [4.43, 5.13, 3.5], [-8.61, 8.12, 3.49], [1.46, 6.19, 3.46], [-5.61, 3.19, 3.46], [-1.54, 5.11, 3.45], [-2.61, 2.12, 3.49], [-4.56, 6.18, 3.47], [-8.66, 6.17, 5.84], [-4.54, 8.04, 5.8], [-5.63, 5.1, 5.83], [-7.55, 9.16, 5.91], [3.38, 6.2, 5.9], [1.44, 2.12, 5.85], [-5.65, 11.04, 5.77], [-1.53, 3.22, 5.87], [-2.63, 6.18, 5.8], [-4.52, 2.09, 5.82], [0.37, 5.12, 5.82], [-1.5, 9.18, 5.79], [-5.57, 9.11, 8.11], [-7.49, 5.0, 8.06], [-4.53, 6.21, 8.08], [-10.55, 5.81, 8.11], [0.26, 3.5, 8.06], [4.61, 5.02, 8.09], [-8.9, 7.91, 8.08], [1.46, 6.24, 8.11], [-5.62, 3.19, 8.09], [-1.65, 5.25, 8.16], [-2.7, 2.07, 8.11], [-3.58, 8.98, 11.64], [-8.57, 3.99, 11.64], [-5.38, 10.77, 11.64], [-10.36, 5.78, 11.63], [2.41, 5.98, 11.64], [-2.58, 0.99, 11.63], [0.61, 7.78, 11.63], [-4.38, 2.79, 11.62], [-7.17, 3.58, 11.64], [-6.17, 4.59, 11.64], [-8.97, 5.38, 11.63], [-7.97, 6.38, 11.62], [-10.76, 7.18, 11.59], [-9.76, 8.19, 11.64], [-1.19, 0.58, 11.63], [-0.19, 1.6, 11.59], [-2.98, 2.39, 11.62], [-1.98, 3.39, 11.62], [-4.78, 4.18, 11.63], [-3.78, 5.19, 11.63], [-6.58, 5.98, 11.63], [-5.57, 6.98, 11.63], [-8.37, 7.78, 11.64], [-7.37, 8.78, 11.64], [-0.59, 3.0, 11.63], [0.42, 4.0, 11.66], [-2.38, 4.79, 11.63], [-1.38, 5.79, 11.64], [-4.18, 6.58, 11.64], [-3.18, 7.58, 11.64], [-5.98, 8.38, 11.63], [-4.97, 9.38, 11.64], [-7.77, 10.17, 11.64], [-6.77, 11.18, 11.64], [1.81, 3.59, 11.66], [2.81, 4.59, 11.65], [0.01, 5.38, 11.65], [1.02, 6.39, 11.64], [-1.78, 7.18, 11.64], [-0.78, 8.18, 11.64], [-2.64, 8.0, 8.05], [-4.0, 9.75, 19.6], [-7.0, 6.76, 19.61], [1.96, 3.73, 19.62], [-1.04, 0.73, 19.62], [-4.0, 3.76, 19.61], [-1.0, 6.76, 19.6], [-6.59, 7.16, 2.3], [-3.59, 10.16, 2.27], [-0.6, 1.16, 2.31], [2.4, 4.15, 2.31], [-0.58, 7.16, 2.27], [-3.58, 4.16, 2.28], [-3.58, 10.12, 4.64], [-6.6, 7.14, 4.7], [2.42, 4.16, 4.71], [-0.59, 1.16, 4.73], [-3.58, 4.15, 4.68], [-0.58, 7.14, 4.65], [-6.64, 7.12, 7.17], [-3.53, 10.02, 7.04], [-0.56, 1.19, 7.22], [2.46, 4.16, 7.19], [-0.57, 7.16, 7.08], [-3.58, 4.15, 7.12], [0.6, 1.55, 9.43]]}, "notes_on_the_results": {"doubts": ["For the Cu interstitial, at the interface: in RPBE+D4, the program warns that its dispersion energy in the cell without the defect may not compare with other structures'.", "For the Cu interstitial, at the interface: in RPBE+D4, the program warns that its dispersion energy at its lowest form may not compare with other structures'.", "For the Cu interstitial, at the interface: in RPBE+D4, the program warns that its dispersion energy at its highest point along [010] may not compare with other structures'.", "For the Cu interstitial, at the interface: in RPBE+D4, the program warns that its dispersion energy at its highest point along [-100] may not compare with other structures'."]}, "run_times": ["r²SCAN+rVV10 stresses of the perfect crystal, for its lattice, in the DFT code (6 atoms): 122 s on 16 vCPUs (AMD EPYC).", "search for forms and paths on the learned potential PET-MAD (171 atoms): 9,509 s on 16 vCPUs (AMD EPYC).", "r²SCAN+rVV10 relaxations of forms, paths and saddles in the DFT code, 34 runs (97 to 171 atoms): 155 to 5,238 s each on 8 vCPUs (AMD EPYC, AMD EPYC 9755, Intel Xeon).", "search for forms and paths on the learned potential PET-MAD, 14 runs (97 to 171 atoms): 4 to 1,203 s each on 8 vCPUs (AMD EPYC, Intel Xeon).", "r²SCAN+rVV10 single point, with a search for lower electronic states, in the DFT code, 11 runs (171 atoms): 356 to 1,235 s each on 16 vCPUs (AMD EPYC, Intel Xeon).", "rev-vdW-DF2 stresses of the perfect crystal, for its lattice, in the DFT code (6 atoms): 88 s on 16 vCPUs (AMD EPYC).", "rev-vdW-DF2 single point, with a search for lower electronic states, in the DFT code, 3 runs (171 atoms): 308 to 628 s each on 16 vCPUs (Intel Xeon).", "RPBE+D4 stresses of the perfect crystal, for its lattice, in the DFT code (6 atoms): 64 s on 16 vCPUs (AMD EPYC).", "RPBE+D4 single point, with a search for lower electronic states, in the DFT code, 3 runs (171 atoms): 160 to 437 s each on 16 vCPUs (AMD EPYC, Intel Xeon).", "r²SCAN+rVV10 single point, with a search for lower electronic states, in the DFT code (170 atoms): 33 s on one H200.", "rev-vdW-DF2 single point, with a search for lower electronic states, in the DFT code (170 atoms): 34 s on one H200.", "RPBE+D4 single point, with a search for lower electronic states, in the DFT code (170 atoms): 17 s on one H200.", "r²SCAN+rVV10 single point, with a search for lower electronic states, in the DFT code, 4 runs (96 to 97 atoms): 376 to 703 s each on 8 vCPUs (AMD EPYC, Intel Xeon).", "rev-vdW-DF2 single point, with a search for lower electronic states, in the DFT code, 3 runs (96 to 97 atoms): 214 to 330 s each on 8 vCPUs (AMD EPYC, Intel Xeon).", "RPBE+D4 single point, with a search for lower electronic states, in the DFT code, 3 runs (96 to 97 atoms): 195 to 216 s each on 8 vCPUs (AMD EPYC)."]}